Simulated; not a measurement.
{"formula": "Ba3As2P4O16", "space_group": "C2/c", "property": "Bader charges", "method": {"name": "r²SCAN, with Bader's analysis of the density", "program": "our DFT code", "known_error": "In our tests on over 100 crystals, our DFT code's and VASP's mean charges of an element differed by 0.01 e in the median, and by about 0.3 e at most, in perchlorates, where our DFT code's match a calculation with all the electrons."}, "notes": ["Sites are numbered by element in the order of the structure's list, and are given only where an element's atoms differ by 0.05 e or more.", "A Bader charge is not an oxidation state: in a salt it's usually smaller, and in an alloy it also counts how the atoms share the space.", "Our own script averages the atoms' charges, and gives any maximum of the density on a bond between two like atoms of a non-metal or metalloid to those atoms.", "The remaining notes are on the crystal's structure and ground state.", "The gap in r²SCAN is typically 20 to 30% too narrow, by our tests."], "values": {"mean_charges_e": {"Ba": 1.7, "As": 1.91, "P": 3.85, "O": -1.52}, "charges_of_unlike_sites_e": {"O1": -1.55, "O2": -1.58, "O3": -1.44, "O4": -1.56, "O5": -1.45, "O6": -1.43, "O7": -1.56, "O8": -1.58}, "mean_basin_volumes_Å3": {"Ba": 24.3, "As": 16.8, "P": 2.9, "O": 16.0}}, "structure": {"cell": {"a": 20.761, "b": 8.51, "c": 8.934, "beta": 107.73}, "sites": [["Ba", "4e", 0, 0.0321, 0.25], ["Ba", "8f", 0.2125, 0.0695, 0.7742], ["As", "8f", 0.0946, 0.4818, 0.6779], ["P", "8f", 0.1185, 0.2011, 0.0099], ["P", "8f", 0.1413, 0.3057, 0.4436], ["O", "8f", 0.0657, 0.2972, 0.3834], ["O", "8f", 0.0838, 0.07, 0.072], ["O", "8f", 0.0844, 0.3641, 0.0389], ["O", "8f", 0.1027, 0.1924, 0.8319], ["O", "8f", 0.163, 0.381, 0.6169], ["O", "8f", 0.1647, 0.4337, 0.339], ["O", "8f", 0.1823, 0.1588, 0.4561], ["O", "8f", 0.1945, 0.2054, 0.0928]], "relaxed_in": "r²SCAN", "starting_structure": "a guess, made by putting other elements into another crystal's structure, and relaxing or resizing it with learned potentials"}, "ground_state": {"method": "r²SCAN", "program": "our DFT code", "energy_above_hull_meV_per_atom": 0, "magnetic_order": "none"}, "run_times": {"this_property": ["Our DFT code, r²SCAN single point with Bader charges (50 atoms, 60 k-points): 39 s on 16 vCPUs (AMD EPYC)."]}}